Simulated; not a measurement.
{"series": "Reactions of Ru(CO)4 in the gas: oxidative addition", "what_changes": "the other molecule", "about": "These values are gathered from the members' own records, and the series may have further members that aren't given here. A pair of members is compared in the methods that have both. The methods disagree on it if two put it in opposite orders, each by more than any stated margin, and it's otherwise too close to tell if one is within that margin. Signs are counted likewise. A percentage is null where the mean size is within the margin. Agreement between methods doesn't show that they're right.", "quantities": [{"quantity": "the reaction's enthalpy at 298 K, in kJ/mol", "methods_and_checks": ["Single points in def2-TZVPD in PySCF, on ωB97X-D3(BJ) structures (or in a few cases ωB97X-V's) that the learned potential OrbMol-v2 proposed, with harmonic thermal terms. Each is one reaction of free molecules in the gas, which was listed by rule, and the pair may react faster in another way. Against measurements on small molecules, ωB97M-V missed three of our five marks. Its reaction enthalpies are off by 7 kJ/mol on average (8%) in 27 cases with no transition metal, which passed, and by 20 (24%) in 14 with one, which missed. Its 16 rates of abstraction are off threefold on average, which passed. Its 12 other rates are off twentyfold, and their changes between like cases by 106%, which missed. The worst are its only two of transition metals: Ti(NMe2)4 with NH3 is ten million times too slow, for no known reason, and Fe(CO)4 with H2, which changes spin, 20,000 times too fast. Its 20 activation energies are off by 7 kJ/mol (42%), which missed. In that order CCSD(T), which lacks that Ti case, is off by 6%, 16%, elevenfold, eightfold and 21%. Four more cases have no calculated rate. Nearly all the rates are of silanes and germanes, and none is of Mo, W, Ru, Rh or Ir, nor of an exchange between centres, a silylation, an addition to an oxo or a transfer of O."], "members": [{"member": "Ru(CO)4 + CH3CH2I → Ru(C2H5)I(CO)4", "note": "Its own record has doubts.", "ωB97M-V": -165.1, "PW6B95-D3(BJ)": -140.0, "PBE0-D3(BJ)": -144.8, "r²SCAN-D4": -145.1}, {"member": "Ru(CO)4 + CH3OH → RuH(CH3O)(CO)4", "note": "Its own record has doubts.", "ωB97M-V": -48.0, "PW6B95-D3(BJ)": -19.3, "PBE0-D3(BJ)": -21.1, "r²SCAN-D4": -38.1}, {"member": "Ru(CO)4 + CH4 → RuH(CH3)(CO)4", "note": "Its own record has doubts.", "ωB97M-V": -36.5, "PW6B95-D3(BJ)": -5.9, "PBE0-D3(BJ)": -17.7, "r²SCAN-D4": -20.4}, {"member": "Ru(CO)4 + Cl2 → RuCl2(CO)4", "note": "Its own record has doubts.", "ωB97M-V": -355.5, "PW6B95-D3(BJ)": -325.9, "PBE0-D3(BJ)": -326.7, "r²SCAN-D4": -335.9}, {"member": "Ru(CO)4 + GeH4 → RuH(GeH3)(CO)4", "note": "Its own record has doubts.", "ωB97M-V": -162.3, "PW6B95-D3(BJ)": -134.7, "PBE0-D3(BJ)": -147.9, "r²SCAN-D4": -143.9}, {"member": "Ru(CO)4 + H2 → RuH2(CO)4", "ωB97M-V": -125.7, "PW6B95-D3(BJ)": -93.6, "PBE0-D3(BJ)": -107.0, "r²SCAN-D4": -105.6}, {"member": "Ru(CO)4 + H2O → RuH(OH)(CO)4", "note": "Its own record has doubts.", "ωB97M-V": -42.1, "PW6B95-D3(BJ)": -13.8, "PBE0-D3(BJ)": -14.8, "r²SCAN-D4": -30.2}, {"member": "Ru(CO)4 + H2S → RuH(SH)(CO)4", "note": "Its own record has doubts.", "ωB97M-V": -129.6, "PW6B95-D3(BJ)": -103.8, "PBE0-D3(BJ)": -112.3, "r²SCAN-D4": -113.1}, {"member": "Ru(CO)4 + HBr → RuHBr(CO)4", "note": "Its own record has doubts.", "ωB97M-V": -173.6, "PW6B95-D3(BJ)": -146.1, "PBE0-D3(BJ)": -150.6, "r²SCAN-D4": -150.8}, {"member": "Ru(CO)4 + HCl → RuHCl(CO)4", "note": "Its own record has doubts.", "ωB97M-V": -149.8, "PW6B95-D3(BJ)": -121.4, "PBE0-D3(BJ)": -124.5, "r²SCAN-D4": -128.1}, {"member": "Ru(CO)4 + HF → RuHF(CO)4", "note": "Its own record has doubts.", "ωB97M-V": -79.5, "PW6B95-D3(BJ)": -51.1, "PBE0-D3(BJ)": -48.4, "r²SCAN-D4": -66.8}, {"member": "Ru(CO)4 + HI → RuHI(CO)4", "note": "Its own record has doubts.", "ωB97M-V": -191.3, "PW6B95-D3(BJ)": -165.8, "PBE0-D3(BJ)": -172.2, "r²SCAN-D4": -168.6}, {"member": "Ru(CO)4 + N2H4 → Ru(NH2)2(CO)4", "note": "Its own record has doubts.", "ωB97M-V": -123.9, "PW6B95-D3(BJ)": -98.2, "PBE0-D3(BJ)": -97.8, "r²SCAN-D4": -122.0}, {"member": "Ru(CO)4 + NH3 → RuH(NH2)(CO)4", "note": "Its own record has doubts.", "ωB97M-V": -25.1, "PW6B95-D3(BJ)": 3.1, "PBE0-D3(BJ)": -3.2, "r²SCAN-D4": -13.0}, {"member": "Ru(CO)4 + PH3 → RuH(PH2)(CO)4", "note": "Its own record has doubts.", "ωB97M-V": -128.5, "PW6B95-D3(BJ)": -103.0, "PBE0-D3(BJ)": -116.0, "r²SCAN-D4": -114.3}, {"member": "Ru(CO)4 + Si2H6 → Ru(SiH3)2(CO)4", "note": "Its own record has doubts.", "ωB97M-V": -199.5, "PW6B95-D3(BJ)": -168.6, "PBE0-D3(BJ)": -179.2, "r²SCAN-D4": -171.2}, {"member": "Ru(CO)4 + SiH2Cl2 → Ru(SiH2Cl)Cl(CO)4", "note": "Its own record has doubts.", "ωB97M-V": -108.9, "PW6B95-D3(BJ)": -83.0, "PBE0-D3(BJ)": -89.1, "r²SCAN-D4": -81.7}, {"member": "Ru(CO)4 + SiH2Cl2 → RuH(SiHCl2)(CO)4", "note": "Its own record has doubts.", "ωB97M-V": -170.2, "PW6B95-D3(BJ)": -138.2, "PBE0-D3(BJ)": -152.0, "r²SCAN-D4": -145.1}], "agreement": {"margin": 4.0, "all methods": {"on_each_member's_sign": {"agree": 17, "disagree": 0, "too_close_to_tell": 1}, "on_each_pair's_order": {"agree": 139, "disagree": 3, "too_close_to_tell": 11}}, "PW6B95-D3(BJ) against ωB97M-V": {"on_each_member's_sign": {"agree": 17, "disagree": 0, "too_close_to_tell": 1}, "on_each_pair's_order": {"agree": 144, "disagree": 0, "too_close_to_tell": 9}, "mean_difference": 28.1, "mean_absolute_difference_as_percent_of_the_mean_size": 20.9, "mean_absolute_difference_in_changes_between_members_as_percent_of_their_mean_size": 3.1}, "PBE0-D3(BJ) against ωB97M-V": {"on_each_member's_sign": {"agree": 17, "disagree": 0, "too_close_to_tell": 1}, "on_each_pair's_order": {"agree": 144, "disagree": 0, "too_close_to_tell": 9}, "mean_difference": 21.7, "mean_absolute_difference_as_percent_of_the_mean_size": 16.1, "mean_absolute_difference_in_changes_between_members_as_percent_of_their_mean_size": 7.0}, "r²SCAN-D4 against ωB97M-V": {"on_each_member's_sign": {"agree": 18, "disagree": 0}, "on_each_pair's_order": {"agree": 142, "disagree": 2, "too_close_to_tell": 9}, "mean_difference": 17.8, "mean_absolute_difference_as_percent_of_the_mean_size": 13.3, "mean_absolute_difference_in_changes_between_members_as_percent_of_their_mean_size": 9.1}}}, {"quantity": "the enthalpy of the fastest path's highest saddle over the free reactants at 298 K, in kJ/mol", "methods_and_checks": ["Single points in def2-TZVPD in PySCF, on ωB97X-D3(BJ) structures (or in a few cases ωB97X-V's) that the learned potential OrbMol-v2 proposed, with harmonic thermal terms. Each is one reaction of free molecules in the gas, which was listed by rule, and the pair may react faster in another way. Against measurements on small molecules, ωB97M-V missed three of our five marks. Its reaction enthalpies are off by 7 kJ/mol on average (8%) in 27 cases with no transition metal, which passed, and by 20 (24%) in 14 with one, which missed. Its 16 rates of abstraction are off threefold on average, which passed. Its 12 other rates are off twentyfold, and their changes between like cases by 106%, which missed. The worst are its only two of transition metals: Ti(NMe2)4 with NH3 is ten million times too slow, for no known reason, and Fe(CO)4 with H2, which changes spin, 20,000 times too fast. Its 20 activation energies are off by 7 kJ/mol (42%), which missed. In that order CCSD(T), which lacks that Ti case, is off by 6%, 16%, elevenfold, eightfold and 21%. Four more cases have no calculated rate. Nearly all the rates are of silanes and germanes, and none is of Mo, W, Ru, Rh or Ir, nor of an exchange between centres, a silylation, an addition to an oxo or a transfer of O."], "members": [{"member": "Ru(CO)4 + CH3CH2I → Ru(C2H5)I(CO)4", "note": "Its own record has doubts.", "ωB97M-V": 59.5, "PW6B95-D3(BJ)": 51.8, "PBE0-D3(BJ)": 47.6, "r²SCAN-D4": 39.6}, {"member": "Ru(CO)4 + CH3OH → RuH(CH3O)(CO)4", "note": "Its own record has doubts.", "ωB97M-V": 61.5, "PW6B95-D3(BJ)": 81.2, "PBE0-D3(BJ)": 72.9, "r²SCAN-D4": 51.1}, {"member": "Ru(CO)4 + CH4 → RuH(CH3)(CO)4", "note": "Its own record has doubts.", "ωB97M-V": 48.3, "PW6B95-D3(BJ)": 72.5, "PBE0-D3(BJ)": 56.8, "r²SCAN-D4": 53.6}, {"member": "Ru(CO)4 + H2O → RuH(OH)(CO)4", "note": "Its own record has doubts.", "ωB97M-V": 72.5, "PW6B95-D3(BJ)": 92.0, "PBE0-D3(BJ)": 84.3, "r²SCAN-D4": 63.9}, {"member": "Ru(CO)4 + H2S → RuH(SH)(CO)4", "note": "Its own record has doubts.", "ωB97M-V": -32.7, "PW6B95-D3(BJ)": -19.7, "PBE0-D3(BJ)": -33.2, "r²SCAN-D4": -39.0}, {"member": "Ru(CO)4 + HCl → RuHCl(CO)4", "note": "Its own record has doubts.", "ωB97M-V": -20.9, "PW6B95-D3(BJ)": -7.5, "PBE0-D3(BJ)": -16.9, "r²SCAN-D4": -25.7}, {"member": "Ru(CO)4 + HF → RuHF(CO)4", "note": "Its own record has doubts.", "ωB97M-V": 55.9, "PW6B95-D3(BJ)": 76.5, "PBE0-D3(BJ)": 71.3, "r²SCAN-D4": 48.3}, {"member": "Ru(CO)4 + NH3 → RuH(NH2)(CO)4", "note": "Its own record has doubts.", "ωB97M-V": 72.9, "PW6B95-D3(BJ)": 93.5, "PBE0-D3(BJ)": 82.5, "r²SCAN-D4": 70.0}, {"member": "Ru(CO)4 + Si2H6 → Ru(SiH3)2(CO)4", "note": "Its own record has doubts.", "ωB97M-V": -17.2, "PW6B95-D3(BJ)": -17.6, "PBE0-D3(BJ)": -24.5, "r²SCAN-D4": -19.6}, {"member": "Ru(CO)4 + SiH2Cl2 → Ru(SiH2Cl)Cl(CO)4", "note": "Its own record has doubts.", "ωB97M-V": -10.9, "PW6B95-D3(BJ)": 2.1, "PBE0-D3(BJ)": -3.6, "r²SCAN-D4": -1.5}], "agreement": {"margin": 4.0, "all methods": {"on_each_member's_sign": {"agree": 9, "disagree": 0, "too_close_to_tell": 1}, "on_each_pair's_order": {"agree": 36, "disagree": 3, "too_close_to_tell": 6}}, "PW6B95-D3(BJ) against ωB97M-V": {"on_each_member's_sign": {"agree": 9, "disagree": 0, "too_close_to_tell": 1}, "on_each_pair's_order": {"agree": 38, "disagree": 1, "too_close_to_tell": 6}, "mean_difference": 13.6, "mean_absolute_difference_as_percent_of_the_mean_size": 33.6, "mean_absolute_difference_in_changes_between_members_as_percent_of_their_mean_size": 22.5}, "PBE0-D3(BJ) against ωB97M-V": {"on_each_member's_sign": {"agree": 9, "disagree": 0, "too_close_to_tell": 1}, "on_each_pair's_order": {"agree": 39, "disagree": 1, "too_close_to_tell": 5}, "mean_difference": 4.83, "mean_absolute_difference_as_percent_of_the_mean_size": 19.4, "mean_absolute_difference_in_changes_between_members_as_percent_of_their_mean_size": 20.6}, "r²SCAN-D4 against ωB97M-V": {"on_each_member's_sign": {"agree": 9, "disagree": 0, "too_close_to_tell": 1}, "on_each_pair's_order": {"agree": 37, "disagree": 2, "too_close_to_tell": 6}, "mean_difference": -4.82, "mean_absolute_difference_as_percent_of_the_mean_size": 17.2, "mean_absolute_difference_in_changes_between_members_as_percent_of_their_mean_size": 19.0}}}]}